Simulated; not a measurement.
{"formula": "YGaGe", "space_group": "I4_1md", "property": "plasma frequency and Fermi velocity", "method": {"name": "r²SCAN", "program": "The DFT code and BoltzTraP2 26.3.1", "known_error": "In our tests on 28 metals, its plasma frequencies missed the measured ones by 13% in the median and were mostly too high, most of all in the magnets Fe and FeSn, at 1.7 and 2.6 times the measured."}, "notes": ["BoltzTraP2 interpolated the bands from 2669 irreducible k-points. The sums over the Fermi surface are at 300 K, without spin–orbit coupling. The plasma frequency is Drude's, unscreened. All electrons are taken to have one mean free path λ, which isn't calculated. Correlations that make electrons heavier are left out."], "caution": "The crystal's structure or ground state is in some doubt; see the notes after the results.", "values": {"plasma_frequency_eV": 2.72, "rms_fermi_velocity_1e5_m_per_s": 4.77, "resistivity_times_mean_free_path_1e-16_ohm_m2": 34.5, "lowest_plasma_frequency_eV": 2.7, "highest_plasma_frequency_eV": 2.74, "resistivity_times_mean_free_path_along_best_axis_1e-16_ohm_m2": 33.4, "resistivity_times_mean_free_path_along_worst_axis_1e-16_ohm_m2": 36.9}, "structure": {"cell": {"a": 4.16, "c": 14.277}, "sites": [["Y", "4a", 0, 0, 0], ["Ga", "4a", 0, 0, 0.4165], ["Ge", "4a", 0, 0, 0.5828]], "relaxed_in": "r²SCAN", "starting_structure": "a guess, made by putting other elements into another crystal's structure, and relaxing or resizing it with learned potentials"}, "ground_state": {"method": "r²SCAN", "program": "dft", "energy_above_hull_meV_per_atom": 30, "magnetic_order": "none"}, "notes_on_the_results": {"notes": ["The plasma frequency is 2.74 eV in the ab plane and 2.70 along c, with a root mean square of 2.72. On their own k-mesh, these sums have 0.26 states per eV and atom at the Fermi level.", "The resistivity times λ is 33.4 × 10⁻¹⁶ Ω m² in the ab plane and 36.9 along c, with a harmonic mean of 34.5.", "The remaining notes are on the crystal's structure and ground state.", "Learned potentials relaxed some other structures of this formula and put them higher, and DFT didn't calculate them, so one may still be lower."]}, "run_times": {"this_property": ["r²SCAN single point with band energies, 2 runs (6 atoms, 400 k-points): 11 s (bands at 65 k-points) and 36 s (bands at 161 k-points) on 4 vCPUs.", "r²SCAN single point with band energies, 7 runs (6 atoms, 400 k-points): from 11 s (bands at 320 k-points) to 32 s (bands at 2,669 k-points) on 16 vCPUs, summing to 2.2 min.", "BoltzTraP2, band interpolation and Boltzmann transport, 5 runs (6 atoms, 4 bands): from 5 s (161 irreducible k-points) to 56 s (2,669 irreducible k-points) on 4 vCPUs (AMD EPYC), summing to 88 s.", "Together these used 44 vCPU-minutes."]}}